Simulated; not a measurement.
{"formula": "Cs6US6", "space_group": "R-3", "property": "effective masses", "method": {"name": "r²SCAN+rVV10 without spin–orbit coupling or phonons, as the bare bands' conductivity masses, averaged over each edge's carriers at 300 K", "program": "The DFT code and BoltzTraP2 26.3.1"}, "notes": ["A carrier's mass is the harmonic mean over directions.", "The distance to the next band is the least at one k-point, among the states within 0.1 eV of the edge.", "A density-of-states mass gives the effective density of states at 300 K, and can lie under the conductivity mass where a band isn't parabolic.", "Values are capped at 50 mₑ. A heavier mass is only rough, and the interpolation's noise can make it far too light.", "In reality an actinide's 5f bands are much changed by spin–orbit coupling and by correlation, which are left out, so the figures for any edge that is made of them are only a rough guide.", "Coordinates of k are in the reciprocal axes of the conventional cell.", "The remaining notes are on the crystal's structure and ground state.", "The gap in r²SCAN+rVV10 is typically 20 to 30% too narrow, by our tests.", "With spin–orbit coupling a gap in r²SCAN+rVV10 is usually too narrow, so it needn't be nearer the real one than the gap without."], "caution": "Some of these results are doubtful; see the notes after them.", "values": {"electron_mass_mₑ": "over 50", "electron_masses_by_direction_mₑ": {"in the ab plane": "over 50", "along c": "over 50"}, "electron_density_of_states_mass_mₑ": 27, "effective_density_of_conduction_states_at_300_K_per_cm3": 3.5e+21, "conduction_bottom_at": "zone-boundary point k = (0, 1, 0.5)", "distance_to_the_next_conduction_band_eV": 0.33, "hole_mass_mₑ": 2.7, "hole_masses_by_direction_mₑ": {"in the ab plane": 2.4, "along c": 3.6}, "hole_density_of_states_mass_mₑ": 7.2, "effective_density_of_valence_states_at_300_K_per_cm3": 4.8e+20, "valence_top_at": "zone-boundary point k = (0.5, 0, 0.5)", "distance_to_the_next_valence_band_eV": 0.0}, "structure": {"cell": {"a": 13.526, "c": 8.401}, "sites": [["Cs", "18f", 0.0562, 0.2684, 0.6203], ["U", "3a", 0, 0, 0], ["S", "18f", 0.0296, 0.1709, 0.1749]], "relaxed_in": "r²SCAN+rVV10", "starting_structure": "a guess, made by putting other elements into another crystal's structure, and relaxing or resizing it with learned potentials"}, "ground_state": {"method": "r²SCAN+rVV10", "program": "dft", "energy_above_hull_meV_per_atom": 0, "magnetic_order": "none"}, "notes_on_the_results": {"notes": ["The conduction band comes within 0.02 eV of its bottom at the zone-boundary point k = (0.5, 0, 0.5) too.", "Electrons, whose edge lies at the zone-boundary point k = (0, 1, 0.5): 4300 mₑ in the ab plane and 1300 along c, with a harmonic mean of 2400. Their band comes within 0.02 eV of that edge at the zone-boundary point k = (0.5, 0, 0.5), where the gap counts as direct. Their density-of-states mass, with all bands and valleys, is 27.1 mₑ. At the edge's own wavevector, the next band lies 0.44 eV higher. Among the states within 0.1 eV of the edge, that vertical distance falls to about 0.33 eV.", "The gap of these bands, 1.24 eV, is well under HSE06's with spin–orbit coupling, 2.12, so their edges may be other states than the real ones, or have other shapes.", "The remaining notes are on the crystal's structure and ground state.", "The crystal's relaxation moved far from the starting structure."], "on_the_method": {"known_error": "We have no test on bands as narrow as its electrons', whose masses depend strongly on the functional, and whose real carriers often hop as small polarons."}}, "run_times": {"this_property": ["r²SCAN+rVV10 single point with band energies, 6 runs (13 atoms, 3×3×3 k-mesh): from 11 s (bands at 23 k-points) to 26 s (bands at 266 k-points) on 16 vCPUs, summing to 93 s.", "r²SCAN+rVV10 single point with band energies (13 atoms, 3×3×3 k-mesh, bands at 1 k-point): 10 s on 4 vCPUs (Intel Xeon).", "BoltzTraP2, band interpolation and Boltzmann transport (13 atoms, 7 bands, 551 irreducible k-points): 13 s on 4 vCPUs (AMD EPYC).", "Together these used 26 vCPU-minutes."]}}